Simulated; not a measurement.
{"formula": "Zr2SbSe2", "space_group": "R-3m", "property": "plasma frequency and Fermi velocity", "method": {"name": "r²SCAN+rVV10", "program": "The DFT code and BoltzTraP2 26.3.1", "known_error": "In our tests on 28 metals, its plasma frequencies missed the measured ones by 13% in the median and were mostly too high, most of all in the magnets Fe and FeSn, at 1.7 and 2.6 times the measured."}, "notes": ["BoltzTraP2 interpolated the bands from 515 irreducible k-points. The sums over the Fermi surface are at 300 K, without spin–orbit coupling. The plasma frequency is Drude's, unscreened. All electrons are taken to have one mean free path λ, which isn't calculated. Correlations that make electrons heavier are left out."], "structure": {"cell": {"a": 3.904, "c": 28.926}, "sites": [["Zr", "6c", 0, 0, 0.3968], ["Sb", "3a", 0, 0, 0], ["Se", "6c", 0, 0, 0.2187]], "relaxed_in": "r²SCAN+rVV10", "starting_structure": "a guess, made by putting other elements into a structure that a learned potential had relaxed, and scaling its cell"}, "values": {"plasma_frequency_eV": 2.8, "rms_fermi_velocity_1e5_m_per_s": 3.82, "resistivity_times_mean_free_path_1e-16_ohm_m2": 25.2, "lowest_plasma_frequency_eV": 0.95, "highest_plasma_frequency_eV": 3.36, "resistivity_times_mean_free_path_along_best_axis_1e-16_ohm_m2": 17.6, "resistivity_times_mean_free_path_along_worst_axis_1e-16_ohm_m2": 192}, "ground_state": {"method": "r²SCAN+rVV10", "program": "dft", "energy_above_hull_meV_per_atom": 140, "magnetic_order": "none"}, "notes_on_the_results": {"notes": ["The plasma frequency is 3.36 eV in the ab plane and 0.95 along c, with a root mean square of 2.80. On their own k-mesh, these sums have 0.52 states per eV and atom at the Fermi level.", "The resistivity times λ is 17.6 × 10⁻¹⁶ Ω m² in the ab plane and 192 along c, with a harmonic mean of 25.2."]}, "run_times": {"this_property": ["r²SCAN+rVV10 single point with band energies (5 atoms, 432 k-points, bands at 80 k-points): 11 s on 4 vCPUs (AMD EPYC).", "r²SCAN+rVV10 single point with band energies, 4 runs (5 atoms, 432 k-points): from 6 s (bands at 198 k-points) to 10 s (bands at 320 k-points) on 16 vCPUs, summing to 28 s.", "BoltzTraP2, band interpolation and Boltzmann transport, 3 runs (5 atoms, 5 bands): from 3 s (80 irreducible k-points) to 5 s (515 irreducible k-points) on 4 vCPUs (AMD EPYC), summing to 13 s.", "Together these used 9.1 vCPU-minutes."]}}